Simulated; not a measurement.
{"capacitor": "A film of monoclinic (P2₁/c) ZrO₂ (001), 8 cation planes thick, at the polar bulk's lattice, between Ru(0001) electrodes", "model": "It's a periodic stack at 0 K, which starts as one domain with abrupt, coherent interfaces, though the search may move their outermost anions. One slab of the electrode joins the film's top to the next image's bottom, which shorts the capacitor. The cell's area is 80.0 Å², each plane has 6 of the film's cations, and the electrodes are strained onto it. Below, the bulk is a crystal that is held at the film's lattice in the plane, and relaxed across it. Unless a change is named, the film starts stoichiometric, with each face ending in half of a plane of O, one for each outermost cation. Its twofold axis lies in the plane, along the polar bulk's long axis, and is listed first. Polarisation is counted from the cubic fluorite's, with every O kept between its two planes of cations.", "method": "Plane-wave PAW DFT in VASP 6.6.1 at 520 eV, with 3 irreducible k-points, Gaussian smearing of 0.15 eV and no spin. For each face the learned potential PET-MAD proposed structures, from a basin-hopping search of the registry and the outermost atoms' places, at one orientation of the electrode. Where it found several low ones, they were ranked by three DFT steps each, in a film of 6 cation planes whose middle was held as in the bulk. The whole stack's atoms and its third cell vector were then relaxed in r²SCAN+rVV10, with PET-MAD proposing the steps. Every other method is a single point on that structure. A barrier is the distance from the Fermi level to the film's band edge, extrapolated to its outermost cations along the straight line of the electrostatic potential at its middle's atoms, whose slope is the field. In a polar (001) fluorite that line is fitted with a tail from each face, which falls to 31% a plane, so its field is the one that the middle would have without the faces' distortions. r²SCAN+rVV10's edges are those of a crystal that repeats the film's middle, on a Γ-centred mesh and without spin–orbit coupling. Each other method's edges are those, moved by its difference from r²SCAN+rVV10 in the bulk. r²SCAN+rVV10, PBEsol, LDA and RPBE, whose gaps are too small, are each self-consistent in the whole stack, as is TASK, whose gap is wider. The values with HSE06's edges keep r²SCAN+rVV10's potential and Fermi level in the stack. The polarisation is the Berry phase of the crystal that repeats the middle, and the displacement field adds the electrons' response to the film's field, by PBEsol's optical permittivity. A layer's offset is null where it lacks a fifth or more of the bulk's anions. A contact is a pair within 1.2 times the sum of its covalent radii, and isn't a bond where anions lie between two metals.", "known_errors": "These ideal interfaces miss our marks against measured ones, which are rough, oxidised and full of defects. Our 52 barriers with HSE06's edges are a mean of 0.6 eV (28%) off, counting three that we couldn't calculate as wholly wrong, and their changes between electrodes 0.47 eV (94%), with 71% of signs right. In GaN the Fermi level always came out too near the valence band, by up to 1.2 eV. In our own tests, HSE06 in the whole stack differed from its edges alone by a mean of 0.15 eV, and by up to 0.7 (25%). An electrode twice as thick moved two stacks' barriers by up to 0.07 eV (3%), and Quantum ESPRESSO matched VASP's PBEsol barriers to a mean of 0.01 eV (under 1%). These energies have no measured values to be checked against. Faces of nearly the same energy can have very different barriers, and the search can miss a lower one. Between HfO₂, Hf₀.₅Zr₀.₅O₂ and ZrO₂ on one electrode, beyond the usual shift between those films, 30% of the barriers differed by over 0.25 eV (14% of their mean), and the worst by 2.5 eV, which can reverse the change on switching. So such a difference may come from the face that was found, and not from the film or electrode.", "numerical_checks": "The relaxation took 5 DFT points, and left a largest force of 0.024 eV/Å. A single point with spin ended with no moment over 0.05 µB. A finer k-mesh moves PBEsol's barriers by up to 0.008 eV (0.2% of its gap), and the voltage across the film from 0.002 to 0.003 V.", "doubts": ["The electrode is strained by up to 5.5%."], "the_film's_bulk": {"lattice": "held at the film's in the plane", "atoms_in_its_cell": 12, "that_cell's_r²SCAN+rVV10_edges_A": [5.269, 5.059, 5.269], "angles_deg": [98.5, 90.0, 90.0], "gaps_eV": {"r²SCAN+rVV10": 4.23, "PBEsol": 3.68, "LDA": 3.64, "RPBE": 3.8, "TASK": 5.0, "HSE06": 5.33}, "the_polar_phase's_r²SCAN+rVV10_polarisation_across_the_film_uC_per_cm2": 54.3, "its_PBEsol_optical_permittivity": 5.43}, "the_electrodes": {"crystal": "hcp Ru", "face": "Ru(0001)", "r²SCAN+rVV10_bulk_a_b_c_A": [2.699, 2.699, 4.255], "principal_strains_to_fit_the_film_percent": [3.2, -5.5], "atomic_planes": 6, "atoms_in_its_first_plane": {"Ru": 13}}, "against_the_polar_film": {"about": "Both capacitors have the same atoms and the polar bulk's lattice in the plane, and each has its own lowest interfaces.", "this_film": "It stays monoclinic.", "the_polar_film": "It stays polar, with 109% of the bulk's polarisation across its middle.", "energy_over_the_polar_capacitor_meV_per_formula_unit": {"r²SCAN+rVV10": -21.0, "PBEsol": -42.0, "LDA": -30.0, "RPBE": -86.0, "the_methods_agree_in_sign": "yes", "PBEsol_on_a_finer_k-mesh": -41.0}, "the_same_for_the_bulk_crystals_in_that_plane_meV_per_formula_unit": {"r²SCAN+rVV10": -30.0, "PBEsol": -46.0, "LDA": -37.0, "RPBE": -71.0}, "what_the_two_interfaces_and_the_field_add_to_that_difference_J_per_m2": {"r²SCAN+rVV10": 0.09, "PBEsol": 0.04, "LDA": 0.07, "RPBE": -0.15}}, "the_film": {"outcome": "It stays monoclinic.", "between_the_outermost_cation_planes_A": 18.4, "barriers_at_the_bottom_and_top_eV": {"HSE06's edges on r²SCAN+rVV10's line-up": {"for_electrons": [1.52, 1.52], "for_holes": [3.77, 3.76]}, "r²SCAN+rVV10": {"for_electrons": [1.13, 1.13], "for_holes": [3.06, 3.06]}, "PBEsol": {"for_electrons": [0.92, 0.92], "for_holes": [2.72, 2.72]}, "LDA": {"for_electrons": [0.87, 0.88], "for_holes": [2.73, 2.72]}, "RPBE": {"for_electrons": [0.99, 1.0], "for_holes": [2.77, 2.76]}, "TASK": {"for_electrons": [1.46, 1.46], "for_holes": [3.5, 3.49]}, "PBEsol_on_a_finer_k-mesh": {"for_electrons": [0.92, 0.93], "for_holes": [2.72, 2.71]}}, "upward_field_in_the_film_MV_per_cm": {"r²SCAN+rVV10": 0.0, "PBEsol": 0.0, "LDA": 0.0, "RPBE": 0.0, "TASK": 0.0}, "r²SCAN+rVV10_in_the_middle": {"upward_polarisation_of_its_structure_at_no_field_uC_per_cm2": 0.0, "upward_displacement_field_uC_per_cm2": 0.0, "strain_across_the_film_percent": 0.6}, "r²SCAN+rVV10_cation_planes_from_the_bottom": {"height_A": [0.0, 2.63, 5.27, 7.89, 10.51, 13.13, 15.77, 18.4], "cations'_offset_above_their_layer's_anions_A": [null, 0.0, 0.0, 0.0, 0.0, 0.0, 0.0, null], "that_offset_in_the_bulk_A": [0.0, 0.0, 0.0, 0.0, 0.0, 0.0, 0.0, 0.0], "states_at_the_Fermi_level_per_eV_and_cation": [0.1, 0.0036, 0.00023, 1.2e-05, 1.2e-05, 0.00022, 0.0035, 0.1], "cations'_mean_Bader_charge_e": [2.49, 2.67, 2.67, 2.67, 2.67, 2.67, 2.67, 2.49]}, "r²SCAN+rVV10_interfaces": {"bottom": {"outermost_cations_to_the_electrode's_first_plane_A": 2.8, "that_plane's_buckling_A": 0.25, "outermost_non-metals'_heights_beyond_those_cations_A": {"O": [0.54, 0.61, 0.63, 1.04, 1.08, 1.09]}, "contacts_from_the_film_to_the_electrode": [{"pair": "O–Ru", "per_nm2": 11.3, "shortest_and_mean_A": [2.11, 2.18]}, {"pair": "Zr–Ru", "per_nm2": 27.5, "shortest_and_mean_A": [2.89, 3.34]}], "Bader_charge_of_the_electrode's_nearer_half_e_per_nm2": 0.57, "outermost_non-metals'_mean_Bader_charges_e": {"O": -1.23}, "search": "PET-MAD relaxed 192 structures, and DFT tried 4. In J/m² over the chosen one they had 0.00, 0.03, 0.03, 0.07 in r²SCAN+rVV10, roughly, and 0.00, 0.00, 0.00, 0.06 on PET-MAD."}, "top": {"outermost_cations_to_the_electrode's_first_plane_A": 2.8, "that_plane's_buckling_A": 0.25, "outermost_non-metals'_heights_beyond_those_cations_A": {"O": [0.54, 0.61, 0.63, 1.04, 1.07, 1.08]}, "contacts_from_the_film_to_the_electrode": [{"pair": "O–Ru", "per_nm2": 11.3, "shortest_and_mean_A": [2.11, 2.18]}, {"pair": "Zr–Ru", "per_nm2": 26.3, "shortest_and_mean_A": [2.89, 3.32]}], "Bader_charge_of_the_electrode's_nearer_half_e_per_nm2": 0.57, "outermost_non-metals'_mean_Bader_charges_e": {"O": -1.23}, "search": "PET-MAD relaxed 192 structures, and DFT tried 4. In J/m² over the chosen one they had 0.00, 0.05, 0.04, 0.06 in r²SCAN+rVV10, roughly, and 0.00, 0.00, 0.00, 0.05 on PET-MAD."}}, "r²SCAN+rVV10_structure": {"formula": "O96Zr48Ru78", "cell_A": [[5.269, 5.059, 0.0], [-5.269, 10.118, 0.0], [-1.246, 2.004, 34.589]], "only_these_atoms_are_printed": "those from 0.7 Å inside the outermost cations' planes to 3.7 Å outside", "atoms_x_y_z_A": "Ru 0.70 9.41 -2.93; Ru 2.68 7.88 -2.91; Ru 1.08 12.13 -2.82; Ru -3.77 9.88 -2.82; Ru -1.29 11.00 -2.81; Ru -0.61 1.22 -2.80; Ru 1.86 2.37 -2.80; Ru 0.26 6.71 -2.79; Ru 2.30 5.18 -2.77; Ru -2.16 5.60 -2.76; Ru -0.21 3.89 -2.73; Ru -1.67 8.35 -2.70; Ru -0.95 13.70 -2.69; O 1.53 6.36 -1.09; O -3.40 11.25 -1.08; O 1.76 11.24 -1.04; O -0.78 3.49 -0.63; O -0.99 8.50 -0.61; O -0.80 13.58 -0.54; Zr 0.20 10.14 -0.18; Zr -5.05 10.25 -0.17; Zr 0.22 5.15 -0.09; Zr 2.89 7.47 0.08; Zr -2.38 12.54 0.16; Zr -2.48 7.47 0.20; O 1.65 8.99 0.57; O 1.72 4.00 0.58; O -3.62 9.05 0.61; O -1.59 10.98 17.78; O -1.65 5.91 17.81; O 3.68 5.99 17.82; Zr 2.54 2.45 18.20; Zr -2.83 7.49 18.23; Zr 2.45 7.50 18.32; Zr -0.16 4.77 18.48; Zr -0.16 9.79 18.56; Zr -0.14 14.95 18.58; O 0.86 11.52 18.94; O 1.04 1.42 19.00; O 0.84 6.43 19.03; O 3.56 3.74 19.43; O -1.79 8.77 19.47; O -1.48 3.57 19.48; Ru 0.99 11.39 21.08; Ru -3.56 11.68 21.10; Ru 0.25 6.02 21.13; Ru 2.20 4.31 21.15; Ru -2.26 4.73 21.17; Ru -0.22 3.20 21.19; Ru -1.82 7.54 21.20; Ru 0.64 8.69 21.20; Ru -3.94 9.04 21.21; Ru -1.46 10.15 21.21; Ru -1.04 12.96 21.22; Ru 2.62 7.09 21.31; Ru 4.60 5.56 21.33"}}, "run_times": ["r²SCAN+rVV10 relaxation of the film's bulk crystal in VASP, 2 runs (12 atoms): 608 to 924 s each on 32 vCPUs (AMD EPYC).", "r²SCAN+rVV10, PBEsol, LDA, RPBE, TASK band edges of the film's bulk crystal in VASP, 2 runs (12 atoms): 92 to 101 s each on 32 vCPUs (AMD EPYC).", "HSE06 band edges of the film's bulk crystal in VASP, 2 runs (12 atoms): 2,387 to 3,858 s each on 32 vCPUs (AMD EPYC).", "r²SCAN+rVV10 Berry phases and PBEsol optical permittivity of the film's bulk crystal in VASP (12 atoms): 736 s on 32 vCPUs (AMD EPYC).", "r²SCAN+rVV10 relaxation of an electrode's bulk crystal in VASP (2 atoms): 217 s on 16 vCPUs (AMD EPYC).", "search for an interface's structure with the learned potential PET-MAD, 4 runs (150 atoms): 725 to 949 s each on 32 vCPUs (AMD EPYC, Intel Xeon).", "first relaxation of a capacitor with the learned potential PET-MAD, 16 runs (186 to 222 atoms): 11 to 35 s each on 8 vCPUs (AMD EPYC, Intel Xeon).", "r²SCAN+rVV10 relaxation of a capacitor in VASP, with steps from PET-MAD, 16 runs (186 to 222 atoms): 3,458 to 10,168 s each on 32 vCPUs (AMD EPYC, Intel Xeon).", "r²SCAN+rVV10 single point of a capacitor in VASP, with Bader charges by critic2, 2 runs (222 atoms): 2,373 to 2,381 s each on 32 vCPUs (AMD EPYC, Intel Xeon).", "PBEsol, LDA, RPBE single points of a capacitor in VASP, 2 runs (222 atoms): 3,001 to 3,590 s each on 32 vCPUs (Intel Xeon).", "PBEsol single point of a capacitor in VASP, 2 runs (222 atoms): 1,296 to 1,341 s each on 32 vCPUs (AMD EPYC, Intel Xeon).", "r²SCAN+rVV10 single point of a capacitor with spin in VASP, 2 runs (222 atoms): 6,309 to 6,692 s each on 32 vCPUs (AMD EPYC).", "TASK single point of a capacitor in VASP, 2 runs (222 atoms): 2,421 to 4,082 s each on 32 vCPUs (AMD EPYC).", "r²SCAN+rVV10 band edges and Berry phase of a crystal that repeats the film's middle in VASP, 2 runs (12 atoms): 87 to 90 s each on 32 vCPUs (AMD EPYC)."]}